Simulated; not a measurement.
{"formula": "VSb2Se4", "space_group": "C2/m", "property": "phonon spectrum", "method": {"name": "harmonic phonons by finite displacements in r²SCAN+rVV10", "program": "The DFT code for the forces and phonopy 4.13 for the interpolation, with our own scripts for the force constants and sums", "known_error": "In our tests of r²SCAN on magnetic insulators, mostly with a U, the highest optical frequency at Γ, without any longitudinal shift, was typically 1% from the measured one and at worst 35% (17 crystals), and the entropy, which lacks the spins' part, up to 22% too low (4)."}, "notes": ["The force constants are from frozen waves at 6 distinct wavevectors, on a superlattice that is at least 7 Å across.", "The LO–TO splitting is from Born charges and ε∞ found by perturbation theory with PBEsol+U, on the crystal as relaxed in PBEsol+U, with a U of 2.4 eV on V, so the longitudinal modes and the highest frequency are less sure than the rest.", "The optical frequencies at Γ are without the shift of the longitudinal modes.", "The sums over the modes are given whether or not the crystal survives to each temperature, and leave out anharmonicity, thermal expansion and the spins' part.", "An instability between the calculated wavevectors could be missed, as could a weak one to a uniform strain.", "The Debye temperature is that of a Debye spectrum with the same mean frequency, and can lie far from the usual one, which rests on the sound waves.", "The dispersion's lines are in the reciprocal axes of the conventional cell, and run from Γ up to the wave that doubles the primitive cell. A point with * is interpolated, which is least sure for the lowest branches, and can make a real mode imaginary. At ζ = 0 the longitudinal modes have their shift for that direction. On a superlattice under 10 Å across, a low mode with * can be off by half or more, as one was in our test of HfVGe. Here the interpolation may well make the lowest modes too soft.", "Wavevectors q are in the reciprocal axes of the conventional cell.", "The values leave out spin–orbit coupling.", "The remaining notes are on the crystal's structure and ground state.", "Without a U, the gap in r²SCAN+rVV10 of a compound with moments on an open d shell can be several times too narrow.", "r²SCAN+rVV10 can choose the wrong magnetic order, or give one to a crystal that really has none."], "caution": "Some of these results are doubtful; see the notes after them.", "values": {"has_imaginary_modes": null, "highest_frequency_cm-1": 246, "optical_frequencies_at_gamma_cm-1": [9, 24, 40, 42, 52, 60, 67, 70, 77, 78, 81, 86, 88, 114, 120, 125, 129, 132, 133, 144, 147, 150, 153, 156, 158, 180, 188, 191, 192, 195, 196, 200, 203, 208, 212, 216, 218, 225, 244], "highest_longitudinal_frequency_at_gamma_cm-1": 246, "frequencies_at_zone_boundary_cm-1": {"q = (0, 0, 1/2)": [6, 6, 17, 18, 22, 27, 40, 52, 66, 67, 70, 77, 79, 84, 86, 89, 114, 121, 125, 129, 132, 133, 144, 147, 150, 153, 156, 158, 184, 188, 192, 192, 196, 197, 202, 203, 204, 218, 218, 220, 226, 246], "q = (1, 0, 0)": [23, 33, 35, 39, 42, 48, 49, 49, 67, 76, 78, 80, 82, 87, 88, 96, 102, 111, 114, 116, 128, 133, 138, 144, 148, 150, 151, 154, 177, 180, 181, 188, 196, 201, 212, 216, 216, 217, 219, 223, 225, 245], "q = (1, 0, 1/2)": [27, 30, 33, 41, 42, 46, 48, 49, 70, 73, 78, 79, 85, 87, 88, 95, 103, 110, 113, 117, 128, 133, 140, 142, 149, 149, 151, 154, 176, 178, 182, 187, 199, 204, 212, 212, 215, 217, 220, 223, 226, 244], "q = (1/2, 1/2, 0)": [53, 55, 60, 62, 62, 67, 71, 71, 76, 77, 79, 84, 93, 98, 112, 118, 118, 128, 130, 132, 132, 134, 140, 148, 157, 160, 160, 161, 166, 167, 168, 178, 194, 197, 199, 200, 202, 202, 216, 220, 230, 239], "q = (1/2, 1/2, 1/2)": [53, 55, 59, 61, 65, 67, 70, 72, 76, 78, 78, 83, 94, 98, 112, 118, 118, 128, 130, 130, 133, 134, 140, 148, 158, 158, 160, 161, 165, 168, 169, 177, 194, 198, 198, 200, 202, 202, 217, 220, 230, 239]}, "dispersion_cm-1": {"(ζ, 0, 0)": {"ζ = 0": [0, 0, 0, 9, 24, 40, 44, 52, 60, 67, 70, 77, 78, 84, 86, 88, 114, 124, 125, 129, 132, 133, 144, 147, 150, 153, 156, 158, 181, 188, 192, 195, 195, 200, 203, 208, 209, 215, 218, 218, 226, 244], "ζ = 1/2*": [20, 25, 27, 32, 37, 41, 42, 51, 64, 68, 76, 77, 80, 83, 84, 89, 115, 119, 120, 124, 129, 133, 138, 142, 152, 154, 154, 155, 179, 183, 185, 191, 196, 203, 208, 208, 213, 217, 220, 221, 226, 244], "ζ = 1": [23, 33, 35, 39, 42, 48, 49, 49, 67, 76, 78, 80, 82, 87, 88, 96, 102, 111, 114, 116, 128, 133, 138, 144, 148, 150, 151, 154, 177, 180, 181, 188, 196, 201, 212, 216, 216, 217, 219, 223, 225, 245]}, "(0, ζ, 0)": {"ζ = 0": [0, 0, 0, 10, 24, 40, 42, 52, 60, 67, 73, 78, 81, 86, 88, 101, 114, 120, 125, 129, 132, 133, 146, 150, 153, 156, 158, 178, 180, 188, 191, 192, 195, 196, 200, 207, 208, 212, 216, 225, 226, 244], "ζ = 1/2*": [53, 56, 59, 62, 65, 66, 68, 72, 75, 76, 83, 87, 90, 93, 111, 119, 120, 125, 130, 131, 135, 136, 143, 149, 151, 152, 162, 164, 166, 169, 170, 176, 195, 198, 198, 201, 202, 203, 217, 220, 230, 239], "ζ = 1": [23, 33, 35, 39, 42, 48, 49, 49, 67, 76, 78, 80, 82, 87, 88, 96, 102, 111, 114, 116, 128, 133, 138, 144, 148, 150, 151, 154, 177, 180, 181, 188, 196, 201, 212, 216, 216, 217, 219, 223, 225, 245]}, "(0, 0, ζ)": {"ζ = 0": [0, 0, 0, 9, 27, 40, 42, 52, 60, 67, 70, 77, 78, 82, 88, 92, 114, 120, 125, 130, 132, 133, 144, 147, 150, 153, 156, 158, 185, 189, 192, 192, 195, 198, 200, 203, 208, 216, 218, 222, 226, 245], "ζ = 1/4*": [3, 8, 9, 12, 24, 36, 40, 52, 62, 69, 70, 77, 78, 83, 87, 91, 114, 120, 125, 129, 132, 133, 144, 147, 150, 153, 156, 158, 184, 189, 192, 192, 195, 198, 201, 203, 206, 217, 218, 221, 226, 246], "ζ = 1/2": [6, 6, 17, 18, 22, 27, 40, 52, 66, 67, 70, 77, 79, 84, 86, 89, 114, 121, 125, 129, 132, 133, 144, 147, 150, 153, 156, 158, 184, 188, 192, 192, 196, 197, 202, 203, 204, 218, 218, 220, 226, 246]}}, "density_of_states": {"bin_width_cm-1": 20, "percent_of_modes": [1, 4, 8, 12, 9, 7, 11, 11, 9, 9, 12, 4, 2]}, "mean_frequency_cm-1": 133, "mean_frequency_by_element_cm-1": {"V": 190, "Sb": 105, "Se": 134}, "debye_temperature_of_the_mean_frequency_K": 256, "widest_gap_cm-1": 8, "branch_groups": [{"branches": 41, "range_cm-1": [0, 231], "kinetic_energy_percent": {"Se": 58, "Sb": 29, "V": 13}}, {"branches": 1, "range_cm-1": [239, 246], "kinetic_energy_percent": {"V": 82, "Se": 16}}], "zero_point_energy_meV_per_atom": 24.8, "vibrational_free_energy_meV_per_atom": {"50 K": 24, "100 K": 18, "200 K": -7, "298 K": -43, "600 K": -197, "1000 K": -461}, "vibrational_entropy_J_per_K_mol_atoms": {"50 K": 6.1, "100 K": 16.0, "200 K": 30.4, "298 K": 39.8, "600 K": 56.8, "1000 K": 69.5}, "isochoric_heat_capacity_J_per_K_mol_atoms": {"50 K": 9.9, "100 K": 18.1, "200 K": 22.8, "298 K": 23.9, "600 K": 24.7, "1000 K": 24.9}, "isochoric_specific_heat_at_298_K_J_per_g_K": 0.275, "mean_on_site_force_constant_N_per_m": {"V": 118, "Sb": 104, "Se": 95}, "rms_displacement_along_one_axis_at_298_K_Å": null, "rms_displacement_along_one_axis_at_0_K_Å": null, "rms_displacement_by_axis_at_298_K_Å": null}, "structure": {"cell": {"a": 13.001, "b": 3.927, "c": 15.703, "beta": 114.04}, "sites": [["V", "2a", 0, 0, 0], ["V", "2c", 0, 0, 0.5], ["Sb", "4i", 0.2313, 0, 0.3738], ["Sb", "4i", 0.3569, 0, 0.1335], ["Se", "4i", 0.0122, 0, 0.1703], ["Se", "4i", 0.1593, 0, 0.6738], ["Se", "4i", 0.3493, 0, 0.9637], ["Se", "4i", 0.3926, 0, 0.5427]], "relaxed_in": "r²SCAN+rVV10", "starting_structure": "a guess, made by putting other elements into another crystal's structure, and relaxing or resizing it with learned potentials"}, "ground_state": {"method": "r²SCAN+rVV10", "program": "dft", "energy_above_hull_meV_per_atom": 43, "magnetic_order": "ferromagnetic"}, "notes_on_the_results": {"notes": ["No mode is imaginary at the wavevectors that were calculated. Between them the interpolation dips to 13i cm⁻¹ in a few modes, which is probably its own error.", "The mode of 6 cm⁻¹ at q = (0, 0, 1/2) is within the calculation's noise of zero, and so might be imaginary.", "The zone's boundary is listed only where a wave doubles the cell. The softest mode there has 50% of its kinetic energy on Se and 42% on Sb, and moves the atoms mostly along b.", "The displacements are unsettled and may be far off, and the sums at 50 to 200 K are less sure than the rest, since they rest on the longest waves, which the interpolation makes too soft.", "The forces are those of its calculated ferromagnetic order at 0 K."]}, "run_times": {"this_property": ["r²SCAN+rVV10 single point, 123 runs (spin-polarised): from 63 s (14 atoms, 216 k-points) to 13 min (28 atoms, 108 k-points) on 16 vCPUs, summing to 7.5 h.", "PBEsol+U single point (14 atoms, 36 k-points, spin-polarised): 24 s on 4 vCPUs (Intel Xeon).", "PBEsol+U single point (14 atoms, 192 k-points, spin-polarised): 58 s on 16 vCPUs (Intel Xeon).", "PBEsol+U relaxation, 2 runs (14 atoms, spin-polarised): 35 s (64 k-points, 9 steps) and 37 s (120 k-points, 2 steps) on 16 vCPUs (Intel Xeon).", "PBEsol+U single point with band energies, 3 runs (14 atoms, 120 k-points, spin-polarised): from 33 s (bands at 47 k-points) to 42 s (bands at 139 k-points) on 16 vCPUs (Intel Xeon), summing to 1.8 min.", "PBEsol+U DFPT permittivity and Born charges with their ground state (14 atoms, 120 k-points, 640-point k-mesh for the density and further k-points of its own for the field's response, spin-polarised): 3.8 min on 32 vCPUs (Intel Xeon).", "phonopy, phonon spectrum and thermal properties from given force constants (14 atoms): 3 s on 4 vCPUs (AMD EPYC).", "phonopy, phonon density of states from given force constants (14 atoms): 2 s on 4 vCPUs (AMD EPYC).", "phonopy, phonon dispersion from given force constants (14 atoms): 1 s on 4 vCPUs (AMD EPYC).", "Together these used 123 vCPU-hours."]}}